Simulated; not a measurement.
{"title": "Ordered monolayers of R–OH (R = 1H,1H,2H,2H-perfluorodecyl) on bare Ag(111)", "method": "Plane-wave PAW DFT in VASP 6.6.1, at 0 K with no vibrations. rev-vdW-DF2 relaxed the structures, and r²SCAN+rVV10, optB88-vdW and BEEF-vdW are single points on those. The three vdW-DFs use VASP's recommended PAW datasets at 500 eV, and r²SCAN+rVV10 harder ones at 600 eV. The single points have real-space projectors, a dipole correction and on a metal a finer mesh of k-points than the relaxations. Smearing is Gaussian, of 0.15 eV on a metal and otherwise 0.03, and energies are extrapolated to none. At each density, rigid molecules with extended chains were packed from random starts, the learned potential PET-MAD-S with D3 relaxed and varied the best of those, and DFT relaxed the lowest few. The free molecule is the lowest of up to four conformers, with its chain extended.", "known_errors": "This kind of calculation missed our marks against measured monolayers, each of which was compared at its measured density, or else at the one with the lowest energy per molecule. For 33 layers the change of work function was off by 0.5 to 0.6 eV (69 to 87%, by the functional), mostly too negative, which is about as poor as guessing one value. Only 8 of those were measured from a clean face, and there rev-vdW-DF2 was off by 0.4 eV (56%). The tilts of 22 were off by 23° (109%), mostly too large. The thicknesses of 13 were off by 18%, and the densities of 18 by 19%, both mostly too small. The energies are unchecked. A second, harder search of 55 random layers found a packing over 0.1 eV lower for 3 of them, by up to 0.3 eV (16%). It moved their changes of work function, which depend strongly on the packing, by about 0.14 eV (12%) on average, and by up to 1.6 eV. Finer k-points moved 16 layers' energies by at most 0.02 eV (0.3% on average). The layer is a perfect crystal with at most three molecules in its cell, on a flat face. So small a cell can space the heads unevenly, which overstates a layer's crowding. A real layer has disordered chains, domains and pinholes, and may rebuild the face, as thiolates do on Cu, Ag and Au by binding adatoms. The search started from the stated form of the head, with acidic protons free to move, so another form may be lower. No barrier to forming the layer, or to its falling apart, was calculated. The energies leave out the entropy that a gas loses on binding, and any solvent, so they don't by themselves say which density forms. ", "face": {"name": "bare Ag(111)", "made": "The slab was cut from the bulk crystal, with 4 atomic layers. The lowest 2 are held at the bulk's places. It keeps the lattice constants of r²SCAN+rVV10, and was relaxed again in each layer's own cell."}, "molecule": {"formula": "C₁₀H₅F₁₇O", "smiles": "OCCC(F)(F)C(F)(F)C(F)(F)C(F)(F)C(F)(F)C(F)(F)C(F)(F)C(F)(F)F", "R": "1H,1H,2H,2H-perfluorodecyl"}, "equation": "R–OH → RO* + ½ H₂", "notation": "* marks what is on the face, and a negative energy is downhill from the clean face and the gas. A tilt is from the face's normal, and the thickness runs from the clean face's highest atom to each molecule's highest, both other than H, and is averaged over the cell's molecules. The change of work function is that of the vacuum level over the face, against that under the slab.", "layers": [{"molecules_per_nm²": 3.47, "area_per_molecule_Å²": 28.8, "molecules_in_the_cell": 1, "k_points": "7×8", "energy_of_the_equation_per_molecule_eV": {"rev-vdW-DF2": -0.37, "r²SCAN+rVV10": -0.75, "optB88-vdW": -0.95, "BEEF-vdW": -0.34}, "energy_per_area_in_rev-vdW-DF2_eV_per_nm²": -1.3, "change_of_work_function_eV": {"rev-vdW-DF2": 1.25, "r²SCAN+rVV10": 1.34, "optB88-vdW": 1.29, "BEEF-vdW": 1.45}, "work_function_of_the_clean_slab_eV": {"rev-vdW-DF2": 4.81, "r²SCAN+rVV10": 4.56, "optB88-vdW": 4.82, "BEEF-vdW": 4.68}, "tilt_of_each_tail_degrees": [35], "thickness_Å": 13.5, "gauche_bonds_within_the_cell's_tails": 0, "each_molecule's_bonds_to_the_face_Å": ["O–Ag 2.28, O–Ag 2.30, O–Ag 2.30"], "packings_relaxed_with_the_potential": 62, "DFT's_other_packings_above_it_eV_per_molecule": [0.02, 0.13]}, {"molecules_per_nm²": 2.78, "area_per_molecule_Å²": 36.0, "molecules_in_the_cell": 1, "k_points": "6×9", "energy_of_the_equation_per_molecule_eV": {"rev-vdW-DF2": -0.44, "r²SCAN+rVV10": -0.8, "optB88-vdW": -0.99, "BEEF-vdW": -0.4}, "energy_per_area_in_rev-vdW-DF2_eV_per_nm²": -1.2, "change_of_work_function_eV": {"rev-vdW-DF2": -0.09, "r²SCAN+rVV10": -0.04, "optB88-vdW": -0.08, "BEEF-vdW": 0.05}, "work_function_of_the_clean_slab_eV": {"rev-vdW-DF2": 4.77, "r²SCAN+rVV10": 4.53, "optB88-vdW": 4.79, "BEEF-vdW": 4.65}, "tilt_of_each_tail_degrees": [49], "thickness_Å": 11.6, "gauche_bonds_within_the_cell's_tails": 0, "each_molecule's_bonds_to_the_face_Å": ["O–Ag 2.28, O–Ag 2.30, O–Ag 2.33"], "packings_relaxed_with_the_potential": 72, "DFT's_other_packings_above_it_eV_per_molecule": [0.04, 0.09]}, {"molecules_per_nm²": 2.32, "area_per_molecule_Å²": 43.2, "molecules_in_the_cell": 1, "k_points": "6×7", "energy_of_the_equation_per_molecule_eV": {"rev-vdW-DF2": -0.41, "r²SCAN+rVV10": -0.77, "optB88-vdW": -0.94, "BEEF-vdW": -0.35}, "energy_per_area_in_rev-vdW-DF2_eV_per_nm²": -0.9, "change_of_work_function_eV": {"rev-vdW-DF2": -0.08, "r²SCAN+rVV10": -0.03, "optB88-vdW": -0.1, "BEEF-vdW": 0.05}, "work_function_of_the_clean_slab_eV": {"rev-vdW-DF2": 4.77, "r²SCAN+rVV10": 4.52, "optB88-vdW": 4.78, "BEEF-vdW": 4.63}, "tilt_of_each_tail_degrees": [58], "thickness_Å": 10.4, "gauche_bonds_within_the_cell's_tails": 0, "each_molecule's_bonds_to_the_face_Å": ["O–Ag 2.28, O–Ag 2.29, O–Ag 2.35"], "packings_relaxed_with_the_potential": 79, "DFT's_other_packings_above_it_eV_per_molecule": [0.05, 0.06]}], "between_the_densities": {"molecules_per_nm²_with_the_lowest_energy_per_molecule": {"rev-vdW-DF2": 2.78, "r²SCAN+rVV10": 2.78, "optB88-vdW": 2.78, "BEEF-vdW": 2.78}, "one_density_is_within_0.05_eV_of_the_lowest_in_every_method": true, "energy_of_each_added_molecule_eV": {"from 2.32 to 2.78 per nm²": {"rev-vdW-DF2": -0.6, "r²SCAN+rVV10": -0.9, "optB88-vdW": -1.2, "BEEF-vdW": -0.7}, "from 2.78 to 3.47 per nm²": {"rev-vdW-DF2": -0.1, "r²SCAN+rVV10": -0.6, "optB88-vdW": -0.8, "BEEF-vdW": -0.1}}, "note": "An added molecule's energy is a small difference between two layers, which magnifies their errors several times."}, "structure_of_one_layer": {"molecules_per_nm²": 3.47, "cell_Å": [[-5.765, 0.0, 0.0], [0.0, -4.993, 0.0], [0.0, 0.0, 42.0]], "atoms_Å": ["Ag -2.88 -3.33 1.00 held", "Ag -1.44 -4.16 3.35 held", "Ag 0.00 -5.00 5.74", "Ag -4.39 -0.79 8.11", "Ag 0.00 -3.33 1.00 held", "Ag -4.32 -4.16 3.35 held", "Ag -2.88 -4.98 5.73", "Ag -1.39 -0.79 8.09", "Ag -1.44 -0.83 1.00 held", "Ag 0.00 -1.66 3.35 held", "Ag -4.32 -2.48 5.71", "Ag -2.89 -3.39 8.04", "Ag -4.32 -0.83 1.00 held", "Ag -2.88 -1.66 3.35 held", "Ag -1.45 -2.48 5.71", "Ag -0.00 -3.31 8.02", "O -2.88 -1.71 9.59", "C -2.79 -1.87 11.00", "C -4.10 -2.45 11.54", "C -3.95 -2.84 13.00", "F -3.44 -1.79 13.72", "F -3.05 -3.89 13.11", "C -5.29 -3.29 13.67", "F -5.74 -4.39 12.98", "F -6.20 -2.28 13.48", "C -5.22 -3.63 15.20", "F -4.32 -4.65 15.36", "F -4.76 -2.52 15.85", "C -6.58 -4.06 15.86", "F -7.48 -3.05 15.69", "F -7.03 -5.18 15.22", "C -6.47 -4.37 17.40", "F -5.58 -5.38 17.58", "F -6.01 -3.25 18.04", "C -7.83 -4.79 18.08", "F -8.74 -3.78 17.91", "F -8.29 -5.91 17.46", "C -7.73 -5.08 19.61", "F -7.29 -3.96 20.26", "F -6.84 -6.10 19.82", "C -9.08 -5.50 20.30", "F -8.83 -5.76 21.60", "F -9.98 -4.50 20.23", "F -9.60 -6.60 19.72", "H -1.95 -2.54 11.24", "H -2.59 -0.89 11.48", "H -4.37 -3.35 10.97", "H -4.91 -1.72 11.44"]}, "run_times": ["rev-vdW-DF2 relaxation of a molecule in VASP, with the learned potential PET-MAD-S choosing the steps, 2 runs (33 atoms): 599 to 876 s each on 32 vCPUs (AMD EPYC).", "single points of a molecule in VASP, in rev-vdW-DF2, optB88-vdW, BEEF-vdW (33 atoms): 692 s on 32 vCPUs (AMD EPYC).", "single points of a molecule in VASP, in r²SCAN+rVV10 (33 atoms): 335 s on 32 vCPUs (AMD EPYC).", "rev-vdW-DF2 relaxation of a molecule in VASP, with the learned potential PET-MAD-S choosing the steps (2 atoms): 160 s on 8 vCPUs (AMD EPYC).", "single points of a molecule in VASP, in rev-vdW-DF2, optB88-vdW, BEEF-vdW (2 atoms): 206 s on 8 vCPUs (AMD EPYC).", "single points of a molecule in VASP, in r²SCAN+rVV10 (2 atoms): 183 s on 8 vCPUs (AMD EPYC).", "search over packings with the learned potential PET-MAD-S and D3, 3 runs (48 to 56 atoms): 184 to 383 s each on 16 vCPUs (AMD EPYC, Intel Xeon).", "rev-vdW-DF2 relaxation in VASP, with the learned potential PET-MAD-S choosing the steps, 11 runs (16 to 48 atoms): 436 to 2,142 s each on 16 vCPUs (AMD EPYC, Intel Xeon).", "single points in VASP, in rev-vdW-DF2, optB88-vdW, BEEF-vdW, 7 runs (16 to 48 atoms): 939 to 2,822 s each on 16 vCPUs (AMD EPYC, Intel Xeon).", "single points in VASP, in r²SCAN+rVV10, 6 runs (16 to 56 atoms): 882 to 5,861 s each on 32 vCPUs (AMD EPYC, Intel Xeon).", "single points in VASP, in rev-vdW-DF2, with spin (48 atoms): 825 s on 16 vCPUs (AMD EPYC).", "rev-vdW-DF2 relaxation in VASP, with the learned potential PET-MAD-S choosing the steps, 6 runs (52 to 56 atoms): 1,053 to 4,040 s each on 32 vCPUs (AMD EPYC, Intel Xeon).", "single points in VASP, in rev-vdW-DF2, optB88-vdW, BEEF-vdW, 3 runs (52 to 56 atoms): 1,291 to 2,322 s each on 32 vCPUs (AMD EPYC, Intel Xeon).", "single points in VASP, in rev-vdW-DF2, with spin, 2 runs (52 to 56 atoms): 903 to 1,041 s each on 32 vCPUs (AMD EPYC)."]}